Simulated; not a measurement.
{"material": "P2₁/m ZrS₃(001) on F-43m InAs(110)", "family": "junctions of semiconductors and insulators", "design": {"substrate": "InAs", "film": "ZrS3", "fit": 1}, "method": "One abrupt interface between two stoichiometric slabs in vacuum, at 0 K, with the film strained to the substrate. Indices are on the axes of each space group's standard setting. Each crystal was relaxed beforehand in r²SCAN+rVV10 in VASP. The learned potential PET-MAD ranked its faces and endings, and with D3 chose the arrangement, and but for magnetic metals and some other magnets set the film's thinning and inner displacements and each slab's far face, which DFT holds as they are. r²SCAN+rVV10 in our DFT code (PAW, 480 eV, dipole correction) relaxed up to 6 Å on each side of the interface, and the same atoms of each slab alone, for up to three pairs of endings. The values are those of the pair with the highest work of separation less the cost of its two cuts, which is the potential's less what the bare slabs gain in DFT. Band edges are those of the unstrained bulk crystals in HSE06, plus any spin–orbit shift from r²SCAN in VASP, lined up by the atoms' potentials in each slab's middle, and followed to the interface along any field there.", "check_against_measurements": {"summary": "The valence offsets were compared with published measurements on 103 pairs, whatever face was measured, and the conduction offsets on 40, many of them derived from measured gaps. They were 0.91 and 0.93 eV off (root mean square). Half of the valence offsets were within 0.38 eV, but 19 missed by over 1 eV, and the worst by 3.9 eV. Sorted afterwards, those with a face that is said to be made neutral by a partly filled plane, or with a warning of a field, did no better than predicting no change, and those with a gap of over 6 eV were about 1.2 eV off. The work and the dipole are unchecked. About a fifth of the library was added after this comparison: most of its magnets, ordered alloys and semimetals, every crystal of over 24 atoms, and those with Pr, Nd or a noble gas.", "properties": {"valence offset": {"bar": "missed, with a mean error in a change of 0.92 eV, against a bar of 0.35 and 1.76 for predicting no change", "least_change_taken_as_resolved": "0.95 eV"}, "conduction offset": {"bar": "missed, with a mean error in a change of 0.70 eV, against a bar of 0.35 and 1.42 for predicting no change", "least_change_taken_as_resolved": "0.95 eV"}}}, "known_limit": "Our DFT code often warns that a k-mesh, which is shifted off Γ, lacks the crystal's symmetry. For 107 bulk crystals with that warning, the HSE06 gaps were within 0.1 eV of VASP's. Its effect on the slabs is untested.", "warnings": ["Nothing tests how far the two crystals would react in time, or whether this interface could be grown. Other faces, endings or oxygen contents can give very different values."], "caution": "Some of these results are doubtful; see the notes after them.", "substrate": {"formula": "InAs", "space_group": "F-43m", "lattice_lengths_A": [6.088, 6.088, 6.088], "face": "(110)", "cells_in_the_ending": 1, "outer_planes_before_relaxing": "InAs, InAs at 2.2 Å", "on_the_relaxed_bare_face": "each element's outermost atom lies at a depth of 0.0 Å for As and 0.7 Å for In", "hse06_gap_eV": 0.29, "r2scan_rvv10_gap_without_spin_orbit_coupling_eV": 0.12, "spin_orbit_coupling_included": true, "bare_ionisation_energy_eV": 5.13, "bare_electron_affinity_eV": 4.84}, "film": {"formula": "ZrS3", "space_group": "P2_1/m", "lattice_lengths_A": [5.143, 3.637, 9.022], "face": "(001)", "cells_in_the_ending": 1, "outer_planes_before_relaxing": "S₂, Zr at 1.6 Å, S at 2.5 Å", "on_the_relaxed_bare_face": "each element's outermost atom lies at a depth of 0.0 Å for S and 1.6 Å for Zr", "note": "The lattice lengths are the unstrained crystal's, and the bare levels the strained film's.", "hse06_gap_eV": 1.97, "r2scan_rvv10_gap_without_spin_orbit_coupling_eV": 1.43, "spin_orbit_coupling_included": true, "bare_ionisation_energy_eV": 6.48, "bare_electron_affinity_eV": 4.52}, "fit": "3 cells of ZrS₃(001) on 2 of InAs(110), with [1-10] along [001], in 52.4 Å² and 116 atoms; the film is strained by −3.4% and −3.4% in the plane and +2.3% along its normal", "values": {"valence_offset_eV": -1.34, "conduction_offset_eV": 0.34, "work_of_separation_J_per_m2": 0.26, "shortest_distance_across_A": 3.5, "interface_dipole_eV": 0.02, "alignment": "straddling (type I), with the lower conduction edge in InAs and the higher valence edge in InAs"}, "standard_errors": {}, "definitions": {"valence_offset_eV": "The film's valence edge less the substrate's.", "conduction_offset_eV": "The film's conduction edge less the substrate's.", "work_of_separation_J_per_m2": "The energy to part the interface into two relaxed slabs, with the film still strained.", "shortest_distance_across_A": "The shortest distance between an atom of the substrate and one of the film.", "interface_dipole_eV": "How far joining raises the film's levels against the substrate's, from where a common vacuum level puts them."}, "search": ["the learned potential PET-MAD, with D3's dispersion, relaxed 32 placings, and has a work of separation of 0.27 J/m² for this one", "InAs ends, before relaxing and in one cell of its face, in InAs, InAs at 2.2 Å", "ZrS₃ ends, before relaxing and in one cell of its face, in S₂, Zr at 1.6 Å, S at 2.5 Å"], "other_endings": [], "bonding": "shortest distance across 3.50 Å (S–As, the film's atom first); contacts within 1.17 times their covalent radii and 0.7 Å of both atoms' shortest: none", "structure": {"cell_A": [[0.0, 6.088, 0.0], [-8.609, 0.0, 0.0], [0.0, 0.0, 64.0]], "symbols": "In As In As In As In As In As In As In As In As In As In As In As In As In As In As In As In As In As In As In As In As In As In As S S Zr S S Zr S S S S Zr S S Zr S S S S Zr S S Zr S S S S Zr S S Zr S S S S Zr S S Zr S S S S Zr S S Zr S S S S Zr S S Zr S S S S Zr S S Zr S S S S Zr S S Zr S S", "substrate_atoms": 44, "positions_from_the_learned_potential_A": [[-4.3, 0.43, 8.06], [-2.15, 1.72, 7.33], [-2.14, 3.03, 9.64], [-4.3, 4.55, 9.76], [-4.3, 0.02, 11.91], [-2.15, 1.55, 11.85], [-2.15, 3.04, 14.03], [-4.3, 4.57, 14.03], [-0.0, 6.09, 16.18], [-2.15, 1.52, 16.18], [-2.15, 3.04, 18.33], [-0.0, 4.57, 18.33], [-4.3, 0.0, 20.49], [-2.15, 1.52, 20.49], [-2.15, 3.04, 22.64], [-4.3, 4.57, 22.64], [-4.3, 0.02, 24.77], [-2.15, 1.55, 24.8], [-2.15, 3.02, 27.02], [-4.3, 4.55, 26.91], [-4.3, 0.41, 28.64], [-2.14, 1.71, 29.31], [-8.61, 0.43, 8.06], [-6.45, 1.72, 7.33], [-6.45, 3.03, 9.64], [-8.6, 4.55, 9.76], [-8.61, 0.02, 11.91], [-6.45, 1.55, 11.85], [-6.46, 3.04, 14.03], [0.0, 4.57, 14.03], [-4.3, 6.09, 16.18], [-6.46, 1.52, 16.18], [-6.46, 3.04, 18.33], [-4.3, 4.57, 18.33], [0.0, 0.0, 20.49], [-6.46, 1.52, 20.49], [-6.46, 3.04, 22.64], [0.0, 4.57, 22.64], [-8.6, 0.02, 24.76], [-6.45, 1.55, 24.81], [-6.45, 3.02, 27.03], [-8.61, 4.54, 26.9], [-8.6, 0.4, 28.63], [-6.45, 1.71, 29.33], [-5.04, 3.55, 56.67], [-6.72, 1.18, 56.66], [-0.15, 1.35, 55.06], [-7.32, 3.38, 54.11], [-7.32, 0.33, 53.15], [-5.88, 2.36, 52.21], [-7.92, 2.53, 50.62], [-6.73, 4.21, 50.6], [-7.27, 0.42, 47.52], [-6.07, 2.1, 47.5], [-8.1, 2.27, 45.9], [-6.67, 4.3, 44.97], [-6.67, 1.25, 43.99], [-5.23, 3.28, 43.06], [-7.27, 3.45, 41.47], [-0.34, 1.07, 41.45], [-6.62, 1.34, 38.36], [-5.42, 3.02, 38.35], [-7.45, 3.19, 36.75], [-0.28, 1.16, 35.81], [-6.02, 2.17, 34.85], [-7.45, 0.15, 33.91], [-6.61, 4.38, 32.28], [-8.3, 2.02, 32.33], [-7.91, 5.58, 56.67], [-0.98, 3.21, 56.66], [-3.02, 3.38, 55.06], [-1.58, 5.41, 54.11], [-1.58, 2.36, 53.15], [-0.15, 4.39, 52.21], [-2.18, 4.56, 50.62], [-0.99, 0.15, 50.6], [-1.53, 2.45, 47.52], [-0.33, 4.13, 47.5], [-2.37, 4.3, 45.9], [-0.93, 0.24, 44.97], [-0.93, 3.28, 43.99], [-8.1, 5.31, 43.06], [-1.53, 5.48, 41.47], [-3.21, 3.1, 41.45], [-0.88, 3.37, 38.36], [-8.29, 5.05, 38.35], [-1.71, 5.22, 36.75], [-3.15, 3.19, 35.81], [-0.28, 4.2, 34.85], [-1.72, 2.17, 33.91], [-0.86, 0.31, 32.29], [-2.57, 4.03, 32.29], [-2.17, 1.53, 56.67], [-3.85, 5.24, 56.66], [-5.89, 5.41, 55.06], [-4.45, 1.35, 54.11], [-4.45, 4.39, 53.15], [-3.01, 0.33, 52.21], [-5.05, 0.5, 50.62], [-3.86, 2.18, 50.6], [-4.4, 4.48, 47.52], [-3.2, 0.07, 47.5], [-5.24, 0.24, 45.9], [-3.8, 2.27, 44.97], [-3.8, 5.31, 43.99], [-2.36, 1.25, 43.06], [-4.4, 1.42, 41.47], [-6.08, 5.13, 41.45], [-3.75, 5.4, 38.36], [-2.55, 0.99, 38.35], [-4.58, 1.16, 36.75], [-6.02, 5.22, 35.81], [-3.15, 0.14, 34.85], [-4.59, 4.2, 33.91], [-3.77, 2.35, 32.32], [-5.41, 6.06, 32.3]], "relaxed_positions_A": [[-4.3, 0.43, 8.06], [-2.15, 1.72, 7.33], [-2.14, 3.03, 9.64], [-4.3, 4.55, 9.76], [-4.3, 0.02, 11.91], [-2.15, 1.55, 11.85], [-2.15, 3.04, 14.03], [-4.3, 4.57, 14.03], [0.0, 6.09, 16.18], [-2.15, 1.52, 16.18], [-2.15, 3.04, 18.33], [0.0, 4.57, 18.33], [-4.3, 0.0, 20.49], [-2.15, 1.52, 20.49], [-2.15, 3.04, 22.64], [-4.3, 4.57, 22.64], [-4.3, 0.01, 24.77], [-2.15, 1.54, 24.8], [-2.15, 3.03, 27.01], [-4.31, 4.55, 26.92], [-4.29, 0.41, 28.64], [-2.13, 1.72, 29.3], [-8.61, 0.43, 8.06], [-6.45, 1.72, 7.33], [-6.45, 3.03, 9.64], [-8.6, 4.55, 9.76], [-8.61, 0.02, 11.91], [-6.45, 1.55, 11.85], [-6.46, 3.04, 14.03], [0.0, 4.57, 14.03], [-4.3, 6.09, 16.18], [-6.46, 1.52, 16.18], [-6.46, 3.04, 18.33], [-4.3, 4.57, 18.33], [0.0, 0.0, 20.49], [-6.46, 1.52, 20.49], [-6.46, 3.04, 22.64], [0.0, 4.57, 22.64], [-8.6, 0.02, 24.76], [-6.45, 1.55, 24.81], [-6.45, 3.02, 27.03], [-8.6, 4.55, 26.91], [-8.59, 0.41, 28.63], [-6.44, 1.72, 29.34], [-5.05, 3.56, 56.69], [-6.73, 1.18, 56.67], [-0.15, 1.35, 55.07], [-7.32, 3.38, 54.13], [-7.32, 0.33, 53.17], [-5.89, 2.36, 52.23], [-7.93, 2.53, 50.63], [-6.73, 4.21, 50.61], [-7.27, 0.42, 47.53], [-6.07, 2.1, 47.52], [-8.11, 2.27, 45.92], [-6.67, 4.3, 44.99], [-6.67, 1.25, 44.01], [-5.24, 3.28, 43.08], [-7.28, 3.45, 41.48], [-0.34, 1.07, 41.46], [-6.62, 1.34, 38.38], [-5.42, 3.02, 38.36], [-7.46, 3.19, 36.77], [-0.28, 1.16, 35.83], [-6.02, 2.18, 34.86], [-7.45, 0.15, 33.92], [-6.62, 4.38, 32.29], [-8.3, 2.02, 32.35], [-7.92, 5.59, 56.69], [-0.99, 3.21, 56.67], [-3.02, 3.38, 55.07], [-1.58, 5.41, 54.13], [-1.58, 2.36, 53.17], [-0.15, 4.39, 52.23], [-2.19, 4.56, 50.63], [-1.0, 0.15, 50.61], [-1.53, 2.45, 47.53], [-0.33, 4.13, 47.52], [-2.37, 4.3, 45.92], [-0.93, 0.24, 44.99], [-0.94, 3.28, 44.01], [-8.11, 5.31, 43.08], [-1.54, 5.48, 41.48], [-3.21, 3.1, 41.46], [-0.88, 3.37, 38.38], [-8.29, 5.05, 38.36], [-1.72, 5.22, 36.77], [-3.16, 3.19, 35.83], [-0.28, 4.21, 34.86], [-1.73, 2.18, 33.92], [-0.87, 0.32, 32.31], [-2.56, 4.03, 32.3], [-2.18, 1.53, 56.69], [-3.86, 5.24, 56.67], [-5.89, 5.41, 55.07], [-4.45, 1.35, 54.13], [-4.45, 4.39, 53.17], [-3.02, 0.34, 52.23], [-5.06, 0.5, 50.63], [-3.86, 2.18, 50.61], [-4.4, 4.48, 47.53], [-3.2, 0.08, 47.52], [-5.24, 0.24, 45.92], [-3.8, 2.27, 44.99], [-3.81, 5.31, 44.01], [-2.37, 1.26, 43.08], [-4.41, 1.42, 41.48], [-6.08, 5.13, 41.46], [-3.75, 5.4, 38.38], [-2.55, 1.0, 38.36], [-4.59, 1.16, 36.77], [-6.02, 5.22, 35.83], [-3.15, 0.14, 34.86], [-4.59, 4.2, 33.91], [-3.76, 2.34, 32.34], [-5.41, 6.07, 32.31]], "largest_force_eV_per_A": 0.012}, "notes_on_the_results": {"warnings": ["r²SCAN all but closes InAs's gap, so its edges are less sure.", "In the slab of ZrS₃, the elements' potentials have shifted from the bulk's by amounts that differ by 0.26 eV, and their mean places its edges."]}, "run_times": ["structure search with the learned potential PET-MAD and D3 (116 atoms): 134 s on 16 vCPUs (AMD EPYC).", "r²SCAN+rVV10 potentials and edges of a bulk crystal in our DFT code, 2 runs (2 to 8 atoms): 4 to 8 s each on 16 vCPUs (AMD EPYC).", "HSE06 band edges of a bulk crystal in our DFT code, 2 runs (2 to 8 atoms): 6 to 9 s each on 16 vCPUs (AMD EPYC).", "r²SCAN+rVV10 relaxation of a slab in our DFT code, 3 runs (44 to 116 atoms): 39 to 192 s each on 16 vCPUs (AMD EPYC).", "r²SCAN+rVV10 single point of a slab in our DFT code, 3 runs (44 to 116 atoms): 24 to 269 s each on 16 vCPUs (AMD EPYC)."]}